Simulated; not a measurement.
{"subject": "Segregation of Nb to the (21-31) twin boundary of Ru (hcp)", "series": ["Guests at the (21-31) twin boundary of Ru (hcp), in which the guest changes", "Nb at the grain boundaries of Ru (hcp), in which the boundary changes", "Nb at the (21-31) twin boundary of hcp metals, in which the host changes"], "method": "Plane-wave PAW r²SCAN, at a cutoff of 450 eV, with no spin–orbit coupling, zero-point energy or entropy. The periodic cell has 168 sites and one guest for every 0.93 nm² of the boundary, 8.9 Å from its images. Its size is fixed, and its second boundary, whose atoms are held, is 12.4 Å away. The learned potential PET-MAD proposed forms at the boundary from 31 starts. r²SCAN relaxed 7 of those forms, mostly the likeliest to be lowest. The perfect crystal, in a cell of 96 sites, was searched likewise. The starts had the guest both on sites and in holes, and an atom that it replaces goes to the perfect crystal. A guest beside a vacancy wasn't tried, and a large one may lie lower there. Relaxations ran to 0.015 eV/Å, looser than the program's default, on 4 k-points with a Gaussian smearing of 0.25 eV. Each energy is a single point on 25 k-points, at a smearing of 0.15 eV, with a search for lower electronic states, extrapolated to no smearing. In those the program solves a few k-points and interpolates to the rest, which isn't its default, and the search's trials take a coarser mesh. The other cells' meshes are about as dense. The other methods are such single points on r²SCAN's lowest structures, scaled to their own volume of Ru: PBEsol (360 eV, lengths × 0.9954) and RPBE (360 eV, lengths × 1.0116). Neighbours are an element's atoms up to 1.25 times as far as its nearest. A segregation energy is a form's energy less that of the guest's lowest form in the perfect crystal, so a negative one means that the boundary binds it. Whether the guest would dissolve or precipitate isn't tested.", "known_errors": "In our tests on 14 cases in metals, twice the area moved the lowest segregation energy by 0.04 eV on average (6% of the mean size, and at most 0.20 eV), and the change in the work of separation by 0.05 eV on average (5% of the mean size, and at most 0.39 eV). Harder searches on other potentials found a form over 0.05 eV lower, in the bulk or at the boundary, in none of 40 random cases, and on the faces in 1 of 40.", "lab_check": "This sort missed its lab check, of segregation energies in metals. Differences between guests' enthalpies in one metal were off by 0.43 eV, or 139% of their measured size. The median of three of our higher-energy boundaries stood for a polycrystal. Ours is the lowest site's energy at 0 K, while a measurement is made hot, and averages over many sites.", "clean_boundary": {"method": "r²SCAN", "crystal": "hcp", "disorientation_deg": 31.92, "energy_J_m2": 1.965, "excess_volume_A": 0.3, "work_of_separation_J_m2": 5.08, "roomiest_hole_radius_A": 2.09, "roomiest_hole_radius_in_the_bulk_A": 1.89, "repeat_in_coincidence_cells": 1, "found_by": "A search of 1,665 trials on interatomic potentials, ranked by the learned PET-MAD, varied the grains' slide, the boundary's number of atoms and its repeat, at the crystal's composition. r²SCAN relaxed the lowest candidates, and this is the lowest of those that ended soundly, or the simplest that ties with it."}, "in_the_perfect_crystal": [{"form": "in place of Ru", "r²SCAN": {"site_without_the_guest": {"neighbours": "12 Ru at a mean 2.67 Å", "Voronoi_volume_A3": 13.5}, "guest_to_neighbours_A": {"Ru": [2.67, 2.67, 2.67, 2.67, 2.68, 2.68, 2.74, 2.74, 2.74, 2.74, 2.74, 2.74]}, "guest_Voronoi_volume_A3": 14.0, "largest_move_of_the_host_A": 0.04, "guest_Bader_charge_e": 1.32}}], "at_the_boundary": [{"form": "in place of Ru, 0.6 Å from the plane (the roomiest site)", "such_places_per_nm2": 3.21, "r²SCAN": {"site_without_the_guest": {"neighbours": "10 Ru at a mean 2.72 Å", "Voronoi_volume_A3": 15.6}, "guest_to_neighbours_A": {"Ru": [2.51, 2.56, 2.66, 2.74, 2.77, 2.78, 2.87, 2.9, 2.97, 3.04]}, "guest_Voronoi_volume_A3": 16.5, "largest_move_of_the_host_A": 0.1, "guest_Bader_charge_e": 1.33, "segregation_energy_eV": -0.71}}, {"form": "in place of Ru, 1.6 Å from the plane", "such_places_per_nm2": 3.21, "r²SCAN": {"site_without_the_guest": {"neighbours": "11 Ru at a mean 2.71 Å", "Voronoi_volume_A3": 15.1}, "guest_off_that_site_A": 0.32, "guest_to_neighbours_A": {"Ru": [2.64, 2.67, 2.71, 2.72, 2.76, 2.76, 2.79, 2.83, 2.86, 3.05, 3.09]}, "guest_Voronoi_volume_A3": 16.3, "largest_move_of_the_host_A": 0.12, "guest_Bader_charge_e": 1.31, "segregation_energy_eV": -0.59}}, {"form": "in place of Ru, 0.2 Å from the plane", "such_places_per_nm2": 3.21, "r²SCAN": {"site_without_the_guest": {"neighbours": "12 Ru at a mean 2.76 Å", "Voronoi_volume_A3": 14.9}, "guest_to_neighbours_A": {"Ru": [2.58, 2.6, 2.63, 2.77, 2.81, 2.83, 2.87, 2.88, 2.89, 2.89, 2.89, 2.9]}, "guest_Voronoi_volume_A3": 15.5, "largest_move_of_the_host_A": 0.09, "guest_Bader_charge_e": 1.29, "segregation_energy_eV": -0.52}}, {"form": "in place of Ru, 2.2 Å from the plane", "such_places_per_nm2": 3.21, "r²SCAN": {"site_without_the_guest": {"neighbours": "12 Ru at a mean 2.71 Å", "Voronoi_volume_A3": 14.2}, "guest_to_neighbours_A": {"Ru": [2.64, 2.65, 2.65, 2.69, 2.7, 2.74, 2.75, 2.77, 2.77, 2.85, 2.86, 2.98]}, "guest_Voronoi_volume_A3": 14.8, "largest_move_of_the_host_A": 0.09, "guest_Bader_charge_e": 1.33, "segregation_energy_eV": -0.45}}, {"form": "in place of Ru, 2.4 Å from the plane", "such_places_per_nm2": 3.21, "r²SCAN": {"site_without_the_guest": {"neighbours": "11 Ru at a mean 2.67 Å", "Voronoi_volume_A3": 14.3}, "guest_to_neighbours_A": {"Ru": [2.66, 2.67, 2.67, 2.67, 2.7, 2.71, 2.73, 2.76, 2.77, 2.86, 2.87]}, "guest_Voronoi_volume_A3": 15.3, "largest_move_of_the_host_A": 0.14, "guest_Bader_charge_e": 1.32, "segregation_energy_eV": -0.39}}, {"form": "in place of Ru, 0.6 Å from the plane", "such_places_per_nm2": 3.21, "r²SCAN": {"site_without_the_guest": {"neighbours": "10 Ru at a mean 2.65 Å", "Voronoi_volume_A3": 14.7}, "guest_to_neighbours_A": {"Ru": [2.48, 2.62, 2.63, 2.63, 2.7, 2.77, 2.8, 2.82, 2.83, 2.93]}, "guest_Voronoi_volume_A3": 15.7, "largest_move_of_the_host_A": 0.14, "guest_Bader_charge_e": 1.31, "segregation_energy_eV": -0.35}}, {"form": "in place of Ru, 3.1 Å from the plane (the tightest site)", "such_places_per_nm2": 3.21, "r²SCAN": {"site_without_the_guest": {"neighbours": "12 Ru at a mean 2.65 Å", "Voronoi_volume_A3": 13.2}, "guest_to_neighbours_A": {"Ru": [2.61, 2.62, 2.64, 2.66, 2.67, 2.69, 2.7, 2.71, 2.71, 2.74, 2.74, 2.75]}, "guest_Voronoi_volume_A3": 13.7, "largest_move_of_the_host_A": 0.06, "guest_Bader_charge_e": 1.28, "segregation_energy_eV": 0.16}}], "lowest_form": {"segregation_energy_eV": {"r²SCAN": -0.71, "PBEsol": -0.73, "RPBE": -0.64}, "agreement": "The methods agree on the sign. In r²SCAN, PBEsol and RPBE the boundary binds the guest. They span 0.09 eV, or 12% of the largest."}, "cohesion": {"method": "The cell is parted at the weakest cut that was found for the clean boundary (others may be as weak) by 13 Å of vacuum, with a dipole correction, and relaxed. The change in the work of separation is the guest's energy on the faces less that in its lowest form at the boundary (Rice and Wang's measure), so a positive one strengthens it and a negative one embrittles it. This is ideal brittle parting, with no plasticity, and it matters only as far as the guest gathers there. r²SCAN relaxed 3 of the potential's forms on the faces.", "lab_check": "This sort passed its lab check, of the sign of a guest's effect on cohesion in metals. Most of those measurements are loose, and the size of the change is unchecked.", "doubts": ["Some of these results are doubtful; see the notes after them."], "with_the_guest_in_its_lowest_form_on_or_just_under_either_face": {"form": "in place of Ru, in the outermost plane of a face", "r²SCAN": {"site_without_the_guest": {"neighbours": "6 Ru at a mean 2.60 Å"}, "guest_to_neighbours_A": {"Ru": [2.55, 2.59, 2.59, 2.62, 2.71, 2.73]}, "largest_move_of_the_host_A": 0.05, "guest_Bader_charge_e": 1.05, "change_in_work_function_eV": -0.16, "segregation_energy_eV": -0.76}, "change_in_work_of_separation_eV_per_guest": {"r²SCAN": -0.04, "PBEsol": -0.17, "RPBE": 0.0}, "at_this_coverage": {"r²SCAN": {"J_m2": -0.01, "percent_of_the_clean_work": -0.1}}, "agreement": "In PBEsol it lowers the work of separation of the boundary. In r²SCAN and RPBE the value is within 0.05 eV of zero. They span 0.17 eV, or 100% of the largest."}, "with_the_guest_left_where_that_cut_finds_it": "the same form", "notes_on_the_results": {"doubts": ["In r²SCAN, on the faces, the cell without the guest is magnetic, which may be an artefact."]}}, "structure": {"about": "The lowest form at the boundary, relaxed in r²SCAN, in Å, from the guest outwards. The boundary is normal to z.", "cell": [[8.669, 6.17, 0.0], [-6.474, 6.17, 0.0], [0.0, 0.0, 24.867]], "atoms": "Nb 0.00 0.00 0.00; Ru 1.13 0.94 -2.03; Ru -2.34 -0.69 -0.78; Ru -1.84 1.57 1.11; Ru 1.78 -0.56 2.01; Ru 0.68 1.87 1.93; Ru 1.06 -2.54 0.39; Ru -0.76 -0.29 2.75; Ru -1.46 -2.23 1.14; Ru 2.78 -0.66 -0.79; Ru -0.40 -1.21 -2.76; Ru -1.45 1.17 -2.61; Ru -1.13 -3.17 -1.12; Ru 3.22 1.51 1.05; Ru -0.41 3.67 0.38; Ru 1.45 -2.86 -1.90; Ru 0.02 3.27 -1.88; Ru -3.26 -0.55 1.97; Ru 0.32 -2.67 2.95; Ru 2.47 2.97 -1.11; Ru -2.59 2.97 -1.09; Ru 2.14 -0.94 -3.48; Ru 3.58 -2.20 1.15; Ru -3.97 0.96 -1.95; Ru 0.36 0.73 -4.52; Ru -2.93 -0.92 -3.45; Ru 3.63 1.18 -2.62; Ru 2.16 3.94 1.16; Ru -1.11 3.50 2.95; Ru 2.53 1.38 3.74; Ru -2.54 1.38 3.74; Ru -4.05 -2.50 0.38; Ru 0.00 1.67 4.47; Ru -0.40 -4.65 1.06; Ru 1.06 -0.73 4.61; Ru -2.19 -2.38 3.63; Ru -4.97 -0.02 0.03; Ru -3.60 -2.89 -1.88; Ru 1.83 2.87 -3.69; Ru 4.30 -0.27 2.74; Ru -4.39 1.82 1.89; Ru 5.13 -0.03 0.04; Ru 2.85 -2.39 3.63; Ru -1.79 -3.31 -3.70; Ru 0.71 -3.01 -4.39; Ru 1.43 3.78 3.64; Ru -0.72 3.16 -4.38; Ru 4.64 -1.22 -2.71; Ru -1.46 -0.44 5.33; Ru -2.96 -4.34 1.87; Ru -1.10 -1.36 -5.36; Ru -0.02 -4.99 -2.62; Ru -3.22 2.86 -3.69; Ru 1.35 5.51 -0.76; Ru -2.15 1.04 -5.22; Ru 0.34 5.62 1.99; Ru 2.90 1.04 -5.22; Ru -3.99 -0.73 4.61; Ru -1.11 -4.79 3.73; Ru -4.72 -2.68 2.95; Ru -0.39 -2.86 5.49; Ru -5.46 -1.21 -2.71; Ru 0.69 5.24 -3.43; Ru 1.43 -1.07 -6.10; Ru -5.81 -0.29 2.73; Ru 3.59 -0.44 5.33; Ru 6.15 0.95 -1.94; Ru -4.68 0.74 -4.50; Ru -1.81 3.31 5.50; Ru 1.79 1.21 6.35; Ru 3.96 -1.36 -5.35; Ru -4.34 -3.01 -4.38; Ru 1.09 2.68 -6.24; Ru 5.05 1.67 4.47; Ru -5.06 1.67 4.47; Ru 2.13 -2.55 6.21; Ru 5.42 0.74 -4.50; Ru -0.37 0.57 -7.12; Ru -3.62 -1.07 -6.10; Ru 3.24 3.31 5.50; Ru 0.71 3.62 6.21; Ru -3.26 1.21 6.36; Ru 0.32 -0.90 7.23; Ru -0.74 1.49 7.11; Ru -2.92 -2.55 6.20; Ru -0.72 -5.13 -5.22; Ru 2.51 -3.49 -6.24; Ru -2.54 -3.49 -6.24; Ru -0.02 -3.18 -6.96; Ru 6.11 -0.72 4.62; Ru -1.44 2.99 -6.95; Ru 0.00 5.10 -6.09; Ru 2.16 0.86 -7.84; Ru -6.14 -1.36 -5.34; Ru -2.20 -0.61 7.95; Ru -1.83 -4.97 6.35; Ru -1.83 -1.53 -7.98; Ru 3.60 2.99 -6.95; Ru -2.89 0.86 -7.84; Ru -6.51 -0.44 5.33; Ru 4.31 1.49 7.10; Ru 2.85 -0.61 7.95; Ru 0.69 -4.68 7.11; Ru 4.68 0.57 -7.12; Ru -4.73 -0.90 7.23; Ru -1.11 -3.02 8.07; Ru 3.22 -1.53 -7.98; Ru 0.70 -1.24 -8.72; Ru -5.42 0.57 -7.12; Ru 2.51 3.14 8.07; Ru -2.54 3.14 8.07; Ru 5.37 -0.90 7.23; Ru 1.10 1.06 9.00; Ru 0.36 2.52 -8.81; Ru 1.39 -2.73 8.75; Ru 1.80 4.64 -7.98; Ru -0.04 3.44 8.75; Ru -1.47 -5.31 -7.84; Ru 1.79 -3.65 -8.81; Ru -1.08 0.42 -9.71; Ru 1.43 5.56 7.95; Ru -4.35 -1.24 -8.72; Ru -3.66 -2.73 8.75; Ru -3.95 1.06 9.00; Ru -0.38 -1.04 9.83; Ru -1.42 1.34 9.73; Ru -3.26 -3.65 -8.81; Ru -0.73 -3.35 -9.50; Ru -2.16 2.82 -9.50; Ru 2.89 2.82 -9.50; Ru 3.63 1.34 9.73; Ru 3.97 0.42 -9.71; Ru 5.75 -1.24 -8.72; Ru 1.44 0.69 -10.46; Ru 2.13 -0.82 10.49; Ru 0.01 -4.83 9.73; Ru -2.92 -0.82 10.49; Ru 4.67 -1.04 9.83; Ru 6.15 1.06 9.00; Ru -2.51 -1.70 -10.57; Ru 2.54 -1.70 -10.57; Ru -3.61 0.69 -10.46; Ru 1.77 3.02 10.55; Ru -1.85 -3.15 10.55; Ru -5.43 -1.04 9.83; Ru -3.28 3.02 10.55; Ru -0.02 -1.39 -11.38; Ru -6.12 0.42 -9.71; Ru 1.12 4.47 -10.57; Ru -0.37 2.37 -11.28; Ru 0.74 -2.85 11.32; Ru 0.45 0.79 11.68; Ru 0.70 5.35 10.49; Ru -0.68 3.32 11.32; Ru 1.06 -3.80 -11.28; Ru 6.49 0.69 -10.46; Ru 4.68 2.37 -11.28; Ru -4.30 -2.85 11.32; Ru 5.02 -1.39 -11.38; Ru -5.07 -1.39 -11.38; Ru 2.21 2.63 -12.06; Ru -1.91 0.17 -12.40; Ru -4.60 0.79 11.68; Ru -1.41 -3.54 -12.06; Ru -2.84 2.63 -12.06; Ru 3.14 0.17 -12.40; Ru 5.50 0.79 11.68; Ru -6.95 0.17 -12.40"}, "run_times": ["relaxations with the learned potential PET-MAD, which propose the guest's sites, 3 runs (96 to 168 atoms): 175 to 211 s each on 16 vCPUs (AMD EPYC, Intel Xeon).", "r²SCAN relaxation, 4 runs (96 to 97 atoms): 79 to 517 s each on 8 vCPUs (AMD EPYC, Intel Xeon).", "r²SCAN single point, with a search for lower electronic states, in the DFT code, 2 runs (96 atoms): 659 to 1,856 s each on 8 vCPUs (AMD EPYC, Intel Xeon).", "PBEsol stresses of the perfect crystal, for its lattice, in the DFT code (2 atoms): 13 s on 16 vCPUs (AMD EPYC).", "PBEsol single point, with a search for lower electronic states, in the DFT code, 2 runs (96 atoms): 295 to 976 s each on 8 vCPUs (AMD EPYC, Intel Xeon).", "RPBE stresses of the perfect crystal, for its lattice, in the DFT code (2 atoms): 13 s on 16 vCPUs (AMD EPYC).", "RPBE single point, with a search for lower electronic states, in the DFT code, 2 runs (96 atoms): 255 to 671 s each on 8 vCPUs (AMD EPYC, Intel Xeon).", "r²SCAN relaxation, 9 runs (168 atoms): 255 to 573 s each on 16 vCPUs (AMD EPYC, AMD EPYC 9755, Intel Xeon 6975P-C, Intel Xeon Platinum 8488C).", "r²SCAN single point, with a search for lower electronic states, in the DFT code, 8 runs (168 atoms): 1,262 to 2,214 s each on 16 vCPUs (AMD EPYC, AMD EPYC 9755, Intel Xeon, Intel Xeon 6975P-C).", "PBEsol single point, with a search for lower electronic states, in the DFT code, 2 runs (168 atoms): 575 to 880 s each on 16 vCPUs (AMD EPYC).", "RPBE single point, with a search for lower electronic states, in the DFT code, 2 runs (168 atoms): 623 to 891 s each on 16 vCPUs (AMD EPYC).", "r²SCAN relaxation, 2 runs (168 atoms): 35 to 38 s each on one H200.", "r²SCAN relaxation, in which at least one calculation stopped for want of memory, 3 runs: 1,455 to 2,091 s each on 16 vCPUs (AMD EPYC, AMD EPYC 9755, Intel Xeon Platinum 8488C).", "r²SCAN relaxation, 6 runs (168 to 169 atoms): 39 to 80 s each on one H100.", "r²SCAN single point, with a search for lower electronic states, in the DFT code, 2 runs (168 atoms): 192 to 239 s each on one H200.", "r²SCAN single point, with a search for lower electronic states, in the DFT code, 4 runs (168 atoms): 180 to 245 s each on one H100.", "PBEsol single point, with a search for lower electronic states, in the DFT code (168 atoms): 42 s on one H100.", "PBEsol single point, with a search for lower electronic states, in the DFT code (168 atoms): 38 s on one H200.", "RPBE single point, with a search for lower electronic states, in the DFT code (168 atoms): 63 s on one H100.", "RPBE single point, with a search for lower electronic states, in the DFT code (168 atoms): 48 s on one H200."]}